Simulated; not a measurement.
{"series": "Diffusion of Si along the Σ19 (331)[1-10] symmetric tilt boundary of metals", "what_changes": "the host", "about": "These values are gathered from the members' own records, and the series may have further members that aren't given here. A pair of members is compared in the methods that have both. The methods disagree on it if two put it in opposite orders, each by more than any stated margin, and it's otherwise too close to tell if one is within that margin. Signs are counted likewise. A percentage is null where the mean size is within the margin. Agreement between methods doesn't show that they're right.", "quantities": [{"quantity": "activation energy in the easiest direction, in eV", "methods_and_checks": ["r²SCAN forms and saddles in the DFT code, from a learned potential's search, with the other methods as single points on those structures, scaled to their own lattices. They're at 0 K, with one defect in a small periodic cell. Each activation energy counts from the lowest state in its own cell, so a boundary that binds the mover can have a higher one than the crystal and still carry more. H, B, C, N and O were made to travel only as interstitials. This sort missed its lab check, of activation energies in metals. Differences between guests in one metal were off by 0.41 eV, or 148% of their measured size. Differences between metals' self-diffusion were off by 0.50 eV, or 54% of their measured size. Most guests' measurements are of the triple product, which includes segregation, and were compared with the route's top over the guest in the perfect crystal. The median of three of our higher-energy boundaries stood for a polycrystal. Each was taken in its easiest direction, though a real polycrystal needs the harder ones too."], "members": [{"member": "Al (fcc)", "r²SCAN": 0.43, "PBEsol": 0.34, "RPBE": 0.31}, {"member": "Cu (fcc)", "r²SCAN": 0.96, "PBEsol": 0.96, "RPBE": 0.76}], "agreement": {"margin": 0.05, "all methods": {"on_each_member's_sign": {"agree": 2, "disagree": 0}, "on_each_pair's_order": {"agree": 1, "disagree": 0}}, "PBEsol against r²SCAN": {"on_each_member's_sign": {"agree": 2, "disagree": 0}, "on_each_pair's_order": {"agree": 1, "disagree": 0}, "mean_difference": -0.045, "mean_absolute_difference_as_percent_of_the_mean_size": 6.5, "mean_absolute_difference_in_changes_between_members_as_percent_of_their_mean_size": 17.0}, "RPBE against r²SCAN": {"on_each_member's_sign": {"agree": 2, "disagree": 0}, "on_each_pair's_order": {"agree": 1, "disagree": 0}, "mean_difference": -0.16, "mean_absolute_difference_as_percent_of_the_mean_size": 23.0, "mean_absolute_difference_in_changes_between_members_as_percent_of_their_mean_size": 15.1}}}, {"quantity": "segregation energy of the lowest state, in eV (negative where it's bound)", "methods_and_checks": ["r²SCAN forms and saddles in the DFT code, from a learned potential's search, with the other methods as single points on those structures, scaled to their own lattices. They're at 0 K, with one defect in a small periodic cell. Each activation energy counts from the lowest state in its own cell, so a boundary that binds the mover can have a higher one than the crystal and still carry more. H, B, C, N and O were made to travel only as interstitials. This sort missed its lab check, of activation energies in metals. Differences between guests in one metal were off by 0.41 eV, or 148% of their measured size. Differences between metals' self-diffusion were off by 0.50 eV, or 54% of their measured size. Most guests' measurements are of the triple product, which includes segregation, and were compared with the route's top over the guest in the perfect crystal. The median of three of our higher-energy boundaries stood for a polycrystal. Each was taken in its easiest direction, though a real polycrystal needs the harder ones too."], "members": [{"member": "Al (fcc)", "r²SCAN": -0.34, "PBEsol": -0.25, "RPBE": -0.25}, {"member": "Cu (fcc)", "r²SCAN": -0.21, "PBEsol": -0.21, "RPBE": -0.19}], "agreement": {"margin": 0.05, "all methods": {"on_each_member's_sign": {"agree": 2, "disagree": 0}, "on_each_pair's_order": {"agree": 0, "disagree": 0, "too_close_to_tell": 1}}, "PBEsol against r²SCAN": {"on_each_member's_sign": {"agree": 2, "disagree": 0}, "on_each_pair's_order": {"agree": 0, "disagree": 0, "too_close_to_tell": 1}, "mean_difference": 0.045, "mean_absolute_difference_as_percent_of_the_mean_size": 16.4, "mean_absolute_difference_in_changes_between_members_as_percent_of_their_mean_size": 69.2}, "RPBE against r²SCAN": {"on_each_member's_sign": {"agree": 2, "disagree": 0}, "on_each_pair's_order": {"agree": 1, "disagree": 0}, "mean_difference": 0.055, "mean_absolute_difference_as_percent_of_the_mean_size": 20.0, "mean_absolute_difference_in_changes_between_members_as_percent_of_their_mean_size": 53.8}}}, {"quantity": "activation energy in the easiest direction less the perfect crystal's, in eV", "methods_and_checks": ["r²SCAN forms and saddles in the DFT code, from a learned potential's search, with the other methods as single points on those structures, scaled to their own lattices. They're at 0 K, with one defect in a small periodic cell. Each activation energy counts from the lowest state in its own cell, so a boundary that binds the mover can have a higher one than the crystal and still carry more. H, B, C, N and O were made to travel only as interstitials. This sort missed its lab check, of activation energies in metals. Differences between guests in one metal were off by 0.41 eV, or 148% of their measured size. Differences between metals' self-diffusion were off by 0.50 eV, or 54% of their measured size. Most guests' measurements are of the triple product, which includes segregation, and were compared with the route's top over the guest in the perfect crystal. The median of three of our higher-energy boundaries stood for a polycrystal. Each was taken in its easiest direction, though a real polycrystal needs the harder ones too."], "members": [{"member": "Al (fcc)", "r²SCAN": -0.92, "PBEsol": -0.94, "RPBE": -0.8}, {"member": "Cu (fcc)", "r²SCAN": -0.86, "PBEsol": -0.91, "RPBE": -0.8}], "agreement": {"margin": 0.05, "all methods": {"on_each_member's_sign": {"agree": 2, "disagree": 0}, "on_each_pair's_order": {"agree": 0, "disagree": 0, "too_close_to_tell": 1}}, "PBEsol against r²SCAN": {"on_each_member's_sign": {"agree": 2, "disagree": 0}, "on_each_pair's_order": {"agree": 0, "disagree": 0, "too_close_to_tell": 1}, "mean_difference": -0.035, "mean_absolute_difference_as_percent_of_the_mean_size": 3.9, "mean_absolute_difference_in_changes_between_members_as_percent_of_their_mean_size": 50.0}, "RPBE against r²SCAN": {"on_each_member's_sign": {"agree": 2, "disagree": 0}, "on_each_pair's_order": {"agree": 0, "disagree": 0, "too_close_to_tell": 1}, "mean_difference": 0.09, "mean_absolute_difference_as_percent_of_the_mean_size": 10.1, "mean_absolute_difference_in_changes_between_members_as_percent_of_their_mean_size": 100.0}}}, {"quantity": "activation energy of that mover's dilute flux in the easiest direction less the perfect crystal's, in eV (with the segregation energy counted)", "methods_and_checks": ["r²SCAN forms and saddles in the DFT code, from a learned potential's search, with the other methods as single points on those structures, scaled to their own lattices. They're at 0 K, with one defect in a small periodic cell. Each activation energy counts from the lowest state in its own cell, so a boundary that binds the mover can have a higher one than the crystal and still carry more. H, B, C, N and O were made to travel only as interstitials. This sort missed its lab check, of activation energies in metals. Differences between guests in one metal were off by 0.41 eV, or 148% of their measured size. Differences between metals' self-diffusion were off by 0.50 eV, or 54% of their measured size. Most guests' measurements are of the triple product, which includes segregation, and were compared with the route's top over the guest in the perfect crystal. The median of three of our higher-energy boundaries stood for a polycrystal. Each was taken in its easiest direction, though a real polycrystal needs the harder ones too."], "members": [{"member": "Al (fcc)", "r²SCAN": -1.26, "PBEsol": -1.18, "RPBE": -1.05}, {"member": "Cu (fcc)", "r²SCAN": -1.07, "PBEsol": -1.12, "RPBE": -0.99}], "agreement": {"margin": 0.05, "all methods": {"on_each_member's_sign": {"agree": 2, "disagree": 0}, "on_each_pair's_order": {"agree": 1, "disagree": 0}}, "PBEsol against r²SCAN": {"on_each_member's_sign": {"agree": 2, "disagree": 0}, "on_each_pair's_order": {"agree": 1, "disagree": 0}, "mean_difference": 0.015, "mean_absolute_difference_as_percent_of_the_mean_size": 5.6, "mean_absolute_difference_in_changes_between_members_as_percent_of_their_mean_size": 68.4}, "RPBE against r²SCAN": {"on_each_member's_sign": {"agree": 2, "disagree": 0}, "on_each_pair's_order": {"agree": 1, "disagree": 0}, "mean_difference": 0.145, "mean_absolute_difference_as_percent_of_the_mean_size": 12.4, "mean_absolute_difference_in_changes_between_members_as_percent_of_their_mean_size": 68.4}}}]}